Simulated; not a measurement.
{"formula": "V3Al", "space_group": "P4/mmm", "property": "Bader charges", "method": {"name": "r²SCAN, with Bader's analysis of the density", "program": "our DFT code", "known_error": "In our tests on over 100 crystals, our DFT code's and VASP's mean charges of an element differed by 0.01 e in the median, and by about 0.3 e at most, in perchlorates, where our DFT code's match a calculation with all the electrons."}, "notes": ["A Bader charge is not an oxidation state: in a salt it's usually smaller, and in an alloy it also counts how the atoms share the space.", "Our own script averages the atoms' charges, and gives any maximum of the density on a bond between two like atoms of a non-metal or metalloid to those atoms.", "Electrons between the atoms, as in an electride, count as an atom's unless the density has a maximum there.", "The remaining notes are on the crystal's structure and ground state.", "r²SCAN can give a metal moments that are too large, or that the real one lacks, and can choose the wrong order.", "r²SCAN's large moments on V made several metals' volumes over 5% too large in our tests."], "caution": "The crystal's structure or ground state is in some doubt; see the notes after the results.", "values": {"mean_charges_e": {"V": 0.1, "Al": -0.3}, "mean_basin_volumes_Å3": {"V": 13.6, "Al": 16.0}}, "structure": {"cell": {"a": 3.078, "c": 5.985}, "sites": [["V", "1a", 0, 0, 0], ["V", "2h", 0.5, 0.5, 0.2296], ["Al", "1b", 0, 0, 0.5]], "relaxed_in": "r²SCAN", "starting_structure": "a guess, made by putting other elements into another crystal's structure, and relaxing or resizing it with learned potentials"}, "ground_state": {"method": "r²SCAN", "program": "our DFT code", "energy_above_hull_meV_per_atom": 47, "magnetic_order": "antiferromagnetic"}, "notes_on_the_results": {"notes": ["The remaining notes are on the crystal's structure and ground state.", "The crystal lies 47 meV per atom above another structure of this formula, one from our own calculations in space group Fm-3m."]}, "run_times": {"this_property": ["Our DFT code, r²SCAN single point with Bader charges (8 atoms, 768 k-points, spin-polarised): 43 s on 4 vCPUs (AMD EPYC)."]}}